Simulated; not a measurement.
{"formula": "Nb5Al2Sb", "space_group": "I4/mcm", "property": "orbital make-up of the electronic states", "method": {"name": "r²SCAN, with Löwdin's projections of the states", "program": "our DFT code", "known_error": "In our tests on 61 crystals, our DFT code and VASP agreed within 0.05 eV on a centre and 1 point on a share nine times in ten, but another choice of orbitals often changes a share by 10 to 60% of itself, and typically moves a centre by 0.1 eV, or by 0.3 for an early metal's d and 0.7 for a metal's p."}, "notes": ["Our DFT code projects the states on free atoms' orbitals, made orthogonal by Löwdin's method, and our own script averages over energy, so counts and shares are approximate.", "A shell's centre is the mean energy of the middle 80% of its filled states, over all its element's atoms, and its marks are the means around their 10% and 90% points. Its count includes its share of the bonds, so a formally empty shell has one too.", "Energies are from the Fermi level, and states are counted down to −17 eV. A shell may have gaps between its marks, so its centre is a mean and needn't be a level. Weight in a distant band can pull a mark far out, and the centre too.", "Densities of states are of both spins, and are converged to about 5%, except beside narrow peaks and in dips. Those at the Fermi level are averaged over about 0.1 eV, so beside a steep edge they take in its tail.", "The rest of the states lies in shells that aren't named, such as most elements' outer s, or in no orbital, as between the atoms. Most metals' empty p shells aren't projected on, so their neighbours' counts and shares take in part of that weight.", "These states are calculated without spin–orbit coupling, which would split Sb 5p."], "values": {"filled_shells": {"Nb 4d": {"electrons_per_atom": 4.3, "centre_eV": -2.08, "lower_mark_eV": -4.9, "upper_mark_eV": -0.7}, "Al 3p": {"electrons_per_atom": 2.2, "centre_eV": -2.76, "lower_mark_eV": -5.9, "upper_mark_eV": -1.1}, "Sb 5s": {"electrons_per_atom": 1.3, "centre_eV": -10.82, "lower_mark_eV": -11.1, "upper_mark_eV": -8.0}, "Sb 5p": {"electrons_per_atom": 3.3, "centre_eV": -4.26, "lower_mark_eV": -5.5, "upper_mark_eV": -2.3}}, "states_at_the_fermi_level_per_eV_per_atom": 0.29, "mean_states_per_eV_per_atom_in_ranges_from_the_fermi_level": {"−1.5 to 0 eV": 0.77, "−0.3 to 0 eV": 0.26, "0 to 0.3 eV": 0.35, "0 to 1.5 eV": 0.66}, "shares_at_the_fermi_level_percent": {"Nb 4d": 89, "Al 3p": 5, "Sb 5p": 1, "the rest": 4}, "states_at_the_fermi_level_per_eV_per_atom_of_its_element": {"Nb 4d": 0.41, "Al 3p": 0.056, "Sb 5s": 0.006, "Sb 5p": 0.031}}, "structure": {"cell": {"a": 6.837, "c": 12.245}, "sites": [["Nb", "4c", 0, 0, 0], ["Nb", "16l", 0.1633, 0.6633, 0.1487], ["Al", "8h", 0.3685, 0.8685, 0], ["Sb", "4a", 0, 0, 0.25]], "relaxed_in": "r²SCAN", "starting_structure": "a guess, made by putting other elements into another crystal's structure, and relaxing or resizing it with learned potentials"}, "ground_state": {"method": "r²SCAN", "program": "our DFT code", "energy_above_hull_meV_per_atom": 26, "magnetic_order": "none"}, "notes_on_the_results": {"notes": ["Within 1.5 eV of the Fermi level the density of states, per eV and atom and averaged over about 0.1 eV, is highest (1.31) at −1.25 eV. It stays above half of that from −2.63 to −0.78 eV, which reaches beyond those 1.5 eV. Within 1.5 eV of the Fermi level it is lowest (0.24) at −0.10 eV."]}, "run_times": {"this_property": ["Our DFT code, r²SCAN single point with density of states (16 atoms, 6×6×6 k-mesh, 11×11×11 k-mesh for the density of states): 25 s on 16 vCPUs (AMD EPYC)."]}}